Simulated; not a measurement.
{"material": "P6₃/mmc WS₂(0001) on Imma BaPbO₃(110)", "family": "junctions of semiconductors and insulators", "design": {"substrate": "BaPbO3", "film": "WS2", "fit": 1}, "method": "One abrupt interface between two stoichiometric slabs in vacuum, at 0 K, with the film strained to the substrate. Indices are on the axes of each space group's standard setting. Each crystal was relaxed beforehand in r²SCAN+rVV10 in VASP. The learned potential PET-MAD ranked its faces and endings, and with D3 chose the arrangement, and but for magnetic metals and some other magnets set the film's thinning and inner displacements and each slab's far face, which DFT holds as they are. r²SCAN+rVV10 in our DFT code (PAW, 480 eV, dipole correction) relaxed up to 6 Å on each side of the interface, and the same atoms of each slab alone, for up to three pairs of endings. The values are those of the pair with the highest work of separation less the cost of its two cuts, which is the potential's less what the bare slabs gain in DFT. Band edges are those of the unstrained bulk crystals in HSE06, plus any spin–orbit shift from r²SCAN in VASP, lined up by the atoms' potentials in each slab's middle, and followed to the interface along any field there.", "check_against_measurements": {"summary": "The valence offsets were compared with published measurements on 103 pairs, whatever face was measured, and the conduction offsets on 40, many of them derived from measured gaps. They were 0.91 and 0.93 eV off (root mean square). Half of the valence offsets were within 0.38 eV, but 19 missed by over 1 eV, and the worst by 3.9 eV. Sorted afterwards, those with a face that is said to be made neutral by a partly filled plane, or with a warning of a field, did no better than predicting no change, and those with a gap of over 6 eV were about 1.2 eV off. The work and the dipole are unchecked. About a fifth of the library was added after this comparison: most of its magnets, ordered alloys and semimetals, every crystal of over 24 atoms, and those with Pr, Nd or a noble gas.", "properties": {"valence offset": {"bar": "missed, with a mean error in a change of 0.92 eV, against a bar of 0.35 and 1.76 for predicting no change", "least_change_taken_as_resolved": "0.95 eV"}, "conduction offset": {"bar": "missed, with a mean error in a change of 0.70 eV, against a bar of 0.35 and 1.42 for predicting no change", "least_change_taken_as_resolved": "0.95 eV"}}}, "known_limit": "Our DFT code often warns that a k-mesh, which is shifted off Γ, lacks the crystal's symmetry. For 107 bulk crystals with that warning, the HSE06 gaps were within 0.1 eV of VASP's. Its effect on the slabs is untested.", "warnings": ["Spin–orbit coupling may close or invert BaPbO₃'s gap, which these edges don't allow for, so they may be out by a few tenths of an eV.", "Nothing tests how far the two crystals would react in time, or whether this interface could be grown. Other faces, endings or oxygen contents can give very different values."], "caution": "Some of these results are doubtful; see the notes after them.", "substrate": {"formula": "BaPbO3", "space_group": "Imma", "lattice_lengths_A": [6.028, 8.507, 6.11], "face": "(110)", "cells_in_the_ending": 2, "outer_planes_before_relaxing": "BaO₃, Pb₂ at 1.2 Å, Ba₂O₄ at 2.4 Å, O₂ at 2.6 Å", "on_the_relaxed_bare_face": "each element's outermost atom lies at a depth of 0.0 Å for O, 0.1 Å for Ba and 1.2 Å for Pb", "hse06_gap_eV": 0.52, "r2scan_rvv10_gap_without_spin_orbit_coupling_eV": 0.3, "spin_orbit_coupling_included": true, "bare_ionisation_energy_eV": 6.31, "bare_electron_affinity_eV": 5.79}, "film": {"formula": "WS2", "space_group": "P6_3/mmc", "lattice_lengths_A": [3.167, 3.167, 12.419], "face": "(0001)", "cells_in_the_ending": 1, "outer_planes_before_relaxing": "S, W at 1.6 Å", "on_the_relaxed_bare_face": "each element's outermost atom lies at a depth of 0.0 Å for S and 1.6 Å for W", "note": "The lattice lengths are the unstrained crystal's, and the bare levels the strained film's.", "hse06_gap_eV": 1.5, "r2scan_rvv10_gap_without_spin_orbit_coupling_eV": 1.11, "spin_orbit_coupling_included": true, "bare_ionisation_energy_eV": 5.2, "bare_electron_affinity_eV": 3.7}, "fit": "8 cells of WS₂(0001) on 2 of BaPbO₃(110), with [11-20] along [001], in 63.7 Å² and 186 atoms; the film is strained by −3.5% and −5.0% in the plane and +2.7% along its normal", "values": {"valence_offset_eV": 1.4, "conduction_offset_eV": 2.39, "work_of_separation_J_per_m2": 0.3, "shortest_distance_across_A": 3.19, "interface_dipole_eV": 0.3, "alignment": "a broken gap (type III), with the lower conduction edge in BaPbO₃ and the higher valence edge in WS₂"}, "standard_errors": {"valence_offset_eV": 0.2, "conduction_offset_eV": 0.2, "interface_dipole_eV": 0.2}, "definitions": {"valence_offset_eV": "The film's valence edge less the substrate's.", "conduction_offset_eV": "The film's conduction edge less the substrate's.", "work_of_separation_J_per_m2": "The energy to part the interface into two relaxed slabs, with the film still strained.", "shortest_distance_across_A": "The shortest distance between an atom of the substrate and one of the film.", "interface_dipole_eV": "How far joining raises the film's levels against the substrate's, from where a common vacuum level puts them.", "standard_errors": "Rough allowances for tied endings, a field in a slab, charge in r²SCAN's bands or a semimetal's gap on the k-mesh. They aren't statistical, and leave out the method's own error."}, "search": ["the learned potential PET-MAD, with D3's dispersion, relaxed 32 placings, and has a work of separation of 0.34 J/m² for this one", "BaPbO₃(110) is made neutral by a partly filled outer plane, and ends, before relaxing and in 2 cells of its face, in BaO₃, Pb₂ at 1.2 Å, Ba₂O₄ at 2.4 Å, O₂ at 2.6 Å", "WS₂ ends, before relaxing and in one cell of its face, in S, W at 1.6 Å"], "other_endings": [], "bonding": "shortest distance across 3.19 Å (S–O, the film's atom first); contacts within 1.17 times their covalent radii and 0.7 Å of both atoms' shortest: S–Ba 4.7 per nm² at 3.24–3.56 Å", "structure": {"cell_A": [[-3.089, 5.272, 0.0], [-8.995, -5.272, 0.0], [0.0, 0.0, 60.48]], "symbols": "Ba O O O Pb Pb O O Ba O Ba O O O Pb Pb O O Ba O Ba O O O Pb Pb O O Ba O Ba O O O Pb Pb O O Ba O Ba O O O Pb Pb O O Ba O Ba O O O Pb Pb O O Ba O Ba O O O Pb Pb O O Ba O Ba O O O Pb Pb O O Ba O Ba O O O Pb Pb O O O Ba S W S S W S S W S S W S S W S S W S S W S S W S S W S S W S S W S S W S S W S S W S S W S S W S S W S S W S S W S S W S S W S S W S S W S S W S S W S S W S S W S S W S S W S S W S S W S S W S", "substrate_atoms": 90, "positions_from_the_learned_potential_A": [[-5.84, 3.34, 6.84], [-4.36, 1.2, 6.9], [-1.32, 0.22, 7.26], [-7.77, 1.53, 6.68], [-9.03, 1.72, 8.19], [-2.7, 1.56, 8.04], [-4.72, 2.79, 9.16], [-7.62, -3.11, 9.27], [-3.16, 5.14, 9.5], [-4.68, -2.15, 9.2], [-5.84, 0.23, 9.24], [-10.69, -2.29, 9.24], [-3.05, 0.29, 9.73], [-8.55, 0.08, 9.49], [-3.0, -1.7, 10.57], [-8.96, -1.76, 10.5], [-6.21, 1.6, 11.55], [-9.26, -3.58, 11.62], [-9.03, 1.74, 11.83], [-4.39, 4.09, 11.86], [-3.03, 1.79, 11.86], [-7.33, -1.27, 11.83], [-4.31, -0.89, 12.04], [-10.36, -0.73, 11.86], [-8.97, -5.26, 13.03], [-6.02, 0.01, 13.03], [-7.76, 0.76, 14.08], [-1.72, 0.76, 14.08], [-2.99, -1.72, 14.26], [-7.68, -4.03, 14.26], [-9.03, -1.72, 14.26], [-4.73, 1.24, 14.26], [-5.78, -1.62, 14.44], [-2.82, 3.66, 14.44], [-5.98, -3.5, 15.49], [-3.02, 1.77, 15.49], [-9.26, -0.12, 16.54], [-3.22, -0.12, 16.54], [-12.05, -0.01, 16.72], [-7.36, 2.3, 16.72], [-6.01, -0.01, 16.72], [-10.32, -2.98, 16.72], [-7.28, -2.5, 16.9], [-4.33, 2.78, 16.9], [-2.98, -1.75, 17.95], [-9.02, -1.75, 17.95], [-10.77, -1.0, 19.0], [-4.72, -1.0, 19.0], [-6.0, -3.48, 19.18], [-1.69, -0.52, 19.18], [-3.04, 1.79, 19.18], [-7.73, -0.52, 19.18], [-8.78, -3.38, 19.36], [-5.83, 1.89, 19.36], [-8.98, -5.26, 20.41], [-6.03, 0.01, 20.41], [-3.27, 3.39, 21.46], [-6.23, -1.88, 21.46], [-6.06, 3.5, 21.64], [-10.37, 0.53, 21.64], [-9.02, -1.77, 21.64], [-4.33, 0.53, 21.64], [-1.29, 1.01, 21.82], [-7.34, 1.01, 21.82], [-5.99, -3.51, 22.87], [-3.04, 1.76, 22.87], [-4.73, 2.51, 24.03], [-7.71, -2.68, 23.87], [-12.06, -0.01, 24.07], [-4.69, -2.22, 24.09], [-6.05, 0.05, 24.05], [-10.71, -2.33, 24.05], [-2.78, 0.09, 24.32], [-8.85, 0.16, 24.33], [-3.05, -1.74, 25.4], [-9.01, -1.79, 25.31], [-6.48, 1.66, 26.34], [-9.0, -3.75, 26.25], [-9.23, 1.54, 26.66], [-4.42, 4.04, 26.68], [-2.98, 1.88, 26.41], [-7.32, -1.36, 26.7], [-4.36, -0.47, 26.79], [-10.42, -0.99, 26.67], [-0.34, 0.18, 27.9], [-6.08, 0.07, 27.72], [-7.51, 0.47, 29.04], [-1.75, 1.48, 28.68], [-10.76, 0.55, 29.01], [-9.22, -1.67, 28.86], [-4.65, 2.3, 53.8], [-4.62, 0.55, 52.19], [-4.65, 2.3, 50.58], [-4.58, 0.57, 47.5], [-4.6, 2.33, 45.89], [-4.58, 0.57, 44.29], [-4.61, 2.33, 41.13], [-4.58, 0.57, 39.52], [-4.61, 2.33, 37.91], [-4.6, -1.18, 34.89], [-4.63, 0.57, 33.27], [-4.61, -1.19, 31.65], [-6.12, -0.33, 53.8], [-6.1, -2.09, 52.19], [-6.12, -0.33, 50.58], [-6.05, -2.06, 47.5], [-6.08, -0.31, 45.89], [-6.05, -2.06, 44.29], [-6.08, -0.31, 41.13], [-6.06, -2.06, 39.52], [-6.08, -0.31, 37.91], [-9.16, 1.45, 34.89], [-6.1, -2.08, 33.28], [-9.17, 1.44, 31.65], [-3.1, -0.33, 53.8], [-6.16, 3.19, 52.19], [-3.1, -0.33, 50.58], [-6.12, 3.21, 47.5], [-3.06, -0.31, 45.89], [-6.12, 3.21, 44.29], [-3.06, -0.31, 41.13], [-6.12, 3.21, 39.52], [-3.06, -0.31, 37.91], [-6.14, 1.46, 34.88], [-6.18, 3.21, 33.27], [-6.15, 1.45, 31.66], [-7.67, 2.3, 53.8], [-7.64, 0.55, 52.19], [-7.67, 2.3, 50.58], [-7.6, 0.57, 47.5], [-7.63, 2.33, 45.89], [-7.6, 0.57, 44.29], [-7.63, 2.33, 41.13], [-7.6, 0.57, 39.52], [-7.63, 2.33, 37.91], [-7.62, -1.18, 34.89], [-7.65, 0.58, 33.28], [-7.62, -1.19, 31.7], [-9.14, -0.33, 53.8], [-9.12, -2.09, 52.19], [-9.15, -0.33, 50.58], [-9.08, -2.06, 47.5], [-9.1, -0.31, 45.89], [-9.07, -2.06, 44.29], [-9.11, -0.31, 41.13], [-9.08, -2.06, 39.52], [-9.1, -0.31, 37.91], [-9.11, -3.83, 34.89], [-9.13, -2.08, 33.3], [-9.1, -3.82, 31.67], [-1.63, 2.3, 53.8], [-1.6, 0.55, 52.19], [-1.63, 2.3, 50.58], [-1.56, 0.57, 47.5], [-1.58, 2.33, 45.89], [-1.56, 0.57, 44.29], [-1.59, 2.33, 41.13], [-1.56, 0.57, 39.52], [-1.59, 2.33, 37.91], [-4.68, 4.09, 34.89], [-1.62, 0.57, 33.28], [-4.67, 4.09, 31.65], [-7.6, -2.97, 53.8], [-10.66, 0.55, 52.19], [-7.6, -2.97, 50.58], [-10.62, 0.57, 47.5], [-7.56, -2.94, 45.89], [-10.62, 0.57, 44.29], [-7.56, -2.94, 41.13], [-10.62, 0.57, 39.52], [-7.56, -2.94, 37.91], [-10.65, -1.18, 34.89], [-10.67, 0.58, 33.29], [-10.66, -1.19, 31.7], [-3.17, 4.94, 53.8], [-3.14, 3.19, 52.19], [-3.17, 4.94, 50.58], [-3.1, 3.21, 47.5], [-3.13, 4.96, 45.89], [-3.1, 3.21, 44.29], [-3.13, 4.96, 41.13], [-3.1, 3.21, 39.52], [-3.13, 4.96, 37.91], [-3.13, 1.44, 34.89], [-3.17, 3.2, 33.29], [-3.13, 1.45, 31.66]], "relaxed_positions_A": [[-5.84, 3.34, 6.84], [-4.36, 1.2, 6.9], [-1.32, 0.22, 7.26], [-7.77, 1.53, 6.68], [-9.03, 1.72, 8.19], [-2.7, 1.56, 8.04], [-4.72, 2.79, 9.16], [-7.62, -3.11, 9.27], [-3.16, 5.14, 9.5], [-4.68, -2.15, 9.2], [-5.84, 0.23, 9.24], [-10.69, -2.29, 9.24], [-3.05, 0.29, 9.73], [-8.55, 0.08, 9.49], [-3.0, -1.7, 10.57], [-8.96, -1.76, 10.5], [-6.21, 1.6, 11.55], [-9.26, -3.58, 11.62], [-9.03, 1.74, 11.83], [-4.39, 4.09, 11.86], [-3.03, 1.79, 11.86], [-7.33, -1.27, 11.83], [-4.31, -0.89, 12.04], [-10.36, -0.73, 11.86], [-8.97, -5.26, 13.03], [-6.02, 0.01, 13.03], [-7.76, 0.76, 14.08], [-1.72, 0.76, 14.08], [-2.99, -1.72, 14.26], [-7.68, -4.03, 14.26], [-9.03, -1.72, 14.26], [-4.73, 1.24, 14.26], [-5.78, -1.62, 14.44], [-2.82, 3.66, 14.44], [-5.98, -3.5, 15.49], [-3.02, 1.77, 15.49], [-9.26, -0.12, 16.54], [-3.22, -0.12, 16.54], [-12.05, -0.01, 16.72], [-7.36, 2.3, 16.72], [-6.01, -0.01, 16.72], [-10.32, -2.98, 16.72], [-7.28, -2.5, 16.9], [-4.33, 2.78, 16.9], [-2.98, -1.75, 17.95], [-9.02, -1.75, 17.95], [-10.77, -1.0, 19.0], [-4.72, -1.0, 19.0], [-6.0, -3.48, 19.18], [-1.69, -0.52, 19.18], [-3.04, 1.79, 19.18], [-7.73, -0.52, 19.18], [-8.78, -3.38, 19.36], [-5.83, 1.89, 19.36], [-8.98, -5.26, 20.41], [-6.03, 0.01, 20.41], [-3.27, 3.39, 21.46], [-6.23, -1.88, 21.46], [-6.06, 3.5, 21.64], [-10.37, 0.53, 21.64], [-9.02, -1.77, 21.64], [-4.33, 0.53, 21.64], [-1.29, 1.01, 21.82], [-7.34, 1.01, 21.82], [-5.99, -3.51, 22.87], [-3.04, 1.76, 22.87], [-4.74, 2.51, 24.0], [-7.71, -2.68, 23.84], [-12.06, -0.02, 24.07], [-4.67, -2.23, 24.05], [-6.06, 0.04, 24.05], [-10.7, -2.34, 24.03], [-2.78, 0.09, 24.29], [-8.87, 0.16, 24.32], [-3.04, -1.74, 25.38], [-9.0, -1.79, 25.29], [-6.46, 1.66, 26.31], [-8.99, -3.73, 26.23], [-9.23, 1.53, 26.68], [-4.39, 4.07, 26.59], [-2.97, 1.86, 26.41], [-7.31, -1.34, 26.63], [-4.36, -0.48, 26.77], [-10.42, -0.99, 26.64], [-0.3, 0.18, 27.86], [-6.08, 0.06, 27.68], [-7.52, 0.48, 28.97], [-1.74, 1.44, 28.65], [-10.69, 0.58, 28.92], [-9.22, -1.67, 28.86], [-4.68, 2.32, 54.05], [-4.65, 0.56, 52.44], [-4.68, 2.32, 50.83], [-4.61, 0.58, 47.76], [-4.63, 2.34, 46.15], [-4.6, 0.59, 44.54], [-4.64, 2.34, 41.39], [-4.61, 0.59, 39.78], [-4.64, 2.34, 38.17], [-4.61, -1.18, 34.91], [-4.64, 0.58, 33.3], [-4.61, -1.18, 31.68], [-6.15, -0.32, 54.05], [-6.12, -2.07, 52.44], [-6.15, -0.32, 50.83], [-6.08, -2.05, 47.76], [-6.11, -0.3, 46.15], [-6.08, -2.05, 44.54], [-6.11, -0.3, 41.39], [-6.08, -2.05, 39.78], [-6.11, -0.3, 38.17], [-9.17, 1.45, 34.92], [-6.11, -2.07, 33.31], [-9.18, 1.45, 31.68], [-3.13, -0.32, 54.05], [-6.19, 3.2, 52.44], [-3.13, -0.32, 50.83], [-6.15, 3.22, 47.76], [-3.09, -0.3, 46.15], [-6.15, 3.22, 44.54], [-3.09, -0.3, 41.39], [-6.15, 3.22, 39.78], [-3.09, -0.3, 38.17], [-6.15, 1.46, 34.91], [-6.18, 3.21, 33.3], [-6.15, 1.46, 31.68], [-7.7, 2.32, 54.05], [-7.67, 0.56, 52.44], [-7.7, 2.32, 50.83], [-7.63, 0.58, 47.76], [-7.65, 2.34, 46.15], [-7.63, 0.59, 44.54], [-7.66, 2.34, 41.39], [-7.63, 0.59, 39.78], [-7.66, 2.34, 38.17], [-7.62, -1.18, 34.92], [-7.66, 0.58, 33.3], [-7.62, -1.18, 31.71], [-9.17, -0.32, 54.05], [-9.15, -2.07, 52.44], [-9.17, -0.32, 50.83], [-9.1, -2.05, 47.76], [-9.13, -0.3, 46.15], [-9.1, -2.05, 44.54], [-9.13, -0.3, 41.39], [-9.11, -2.05, 39.78], [-9.13, -0.3, 38.17], [-9.11, -3.82, 34.92], [-9.13, -2.07, 33.32], [-9.1, -3.82, 31.7], [-1.65, 2.32, 54.05], [-1.63, 0.56, 52.44], [-1.66, 2.32, 50.83], [-1.58, 0.58, 47.76], [-1.61, 2.34, 46.15], [-1.58, 0.59, 44.54], [-1.61, 2.34, 41.39], [-1.59, 0.59, 39.78], [-1.61, 2.34, 38.17], [-4.68, 4.09, 34.91], [-1.62, 0.58, 33.3], [-4.68, 4.09, 31.68], [-7.63, -2.96, 54.05], [-10.69, 0.56, 52.44], [-7.63, -2.96, 50.83], [-10.65, 0.58, 47.76], [-7.58, -2.93, 46.15], [-10.65, 0.59, 44.54], [-7.59, -2.93, 41.39], [-10.65, 0.59, 39.78], [-7.59, -2.93, 38.17], [-10.66, -1.18, 34.92], [-10.68, 0.58, 33.31], [-10.66, -1.18, 31.72], [-3.2, 4.95, 54.05], [-3.17, 3.2, 52.44], [-3.2, 4.95, 50.83], [-3.13, 3.22, 47.76], [-3.16, 4.98, 46.15], [-3.13, 3.22, 44.54], [-3.16, 4.98, 41.39], [-3.13, 3.22, 39.78], [-3.16, 4.98, 38.17], [-3.14, 1.45, 34.92], [-3.17, 3.2, 33.31], [-3.14, 1.46, 31.68]], "largest_force_eV_per_A": 0.033}, "notes_on_the_results": {"warnings": ["BaPbO₃'s bare levels, and so the dipole, are those of its partly filled plane, and may be far from a real surface's. So may the line-up, where the crystals hardly bond.", "In the slab of WS₂, the elements' potentials have shifted from the bulk's by amounts that differ by 0.27 eV, and their mean places its edges.", "In r²SCAN's narrower gaps the two crystals' bands overlap, so charge that passes between them may make the offsets too small.", "The joined cell has rearranged, moving an atom of S in WS₂ by 1.8 Å, and another search could end elsewhere.", "Alone, the slab of WS₂ has rearranged, moving an atom of S by 1.7 Å, much as in the joined cell. Its bare levels are that slab's, and the work is measured against it."]}, "run_times": ["structure search with the learned potential PET-MAD and D3 (186 atoms): 495 s on 16 vCPUs (AMD EPYC).", "r²SCAN+rVV10 potentials and edges of a bulk crystal in our DFT code, 2 runs (6 to 10 atoms): 7 to 17 s each on 16 vCPUs (AMD EPYC).", "HSE06 band edges of a bulk crystal in our DFT code, 2 runs (6 to 10 atoms): 10 to 14 s each on 16 vCPUs (AMD EPYC, Intel Xeon).", "r²SCAN+rVV10 relaxation of a slab in our DFT code, 3 runs (90 to 186 atoms): 122 to 888 s each on 16 vCPUs (Intel Xeon).", "r²SCAN+rVV10 single point of a slab in our DFT code, 3 runs (90 to 186 atoms): 46 to 376 s each on 16 vCPUs (Intel Xeon)."]}